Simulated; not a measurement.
{"material": "Fd-3m LaRu₂(111) on C2/m Lu₂Si₂O₇(110)", "family": "metals on semiconductors and insulators", "design": {"substrate": "Lu2Si2O7", "film": "LaRu2", "fit": 1}, "method": "One abrupt interface between two stoichiometric slabs in vacuum, at 0 K, with the film strained to the substrate. Indices are on the axes of each space group's standard setting. Each crystal was relaxed beforehand in r²SCAN+rVV10 in VASP. The learned potential PET-MAD ranked its faces and endings, and with D3 chose the arrangement, and but for magnetic metals and some other magnets set the film's thinning and inner displacements and each slab's far face, which DFT holds as they are. r²SCAN+rVV10 in our DFT code (PAW, 480 eV, dipole correction) relaxed up to 6 Å on each side of the interface, and the same atoms of each slab alone, for up to three pairs of endings. The values are those of the pair with the highest work of separation less the cost of its two cuts, which is the potential's less what the bare slabs gain in DFT. Band edges are those of the unstrained bulk crystals in HSE06, plus any spin–orbit shift from r²SCAN in VASP, lined up by the atoms' potentials in each slab's middle, and followed to the interface along any field there.", "check_against_measurements": {"summary": "The barriers were compared with published measurements on 249 pairs, whatever face was measured and with a pair's two barriers related by its measured gap, and were 0.45 eV off for electrons and 0.53 for holes (root mean square), with the largest misses on wide gaps. Their differences between two substrates under one metal beat predicting none, though for electrons only narrowly without the gaps of over 5 eV, but those between two metals on one substrate didn't: they were 0.44 eV off against 0.38, though 70% of those measured at 0.2 eV or more had the right sign. The works were compared with those of 62 pairs, mostly from liquid drops on ceramics or glass and then raised by 28% (the median by which the solid metals' calculated surface energies exceed their liquids' measured surface tensions), and were 0.76 J/m² too high on average, most of all on nitrides, SiC and diamond, and their differences were worse than predicting none (1.04 against 0.54 J/m²). The dipole is unchecked. Where two metals' barriers were calculated to differ by 0.65 eV or more, the measured difference was typically a third of that, so a ranking of metals is the calculation's, and may not hold in real contacts. The 25 electron barriers that were calculated at 0.6 eV or less, with 1.5 eV or more for holes, were 0.5 eV too low on average. About a fifth of the library was added after this comparison: most of its magnets, ordered alloys and semimetals, every crystal of over 24 atoms, and those with Pr, Nd or a noble gas. Eleven electron barriers with those metals, seven of them Cr's, were then 0.77 eV off, or 0.43 without Cr on BN, which was 2.2 eV too low. Three more were stopped unfinished.", "properties": {"electron barrier": {"bar": "missed, with an error in a change of substrate of 0.63 eV, against a bar of 0.40 and 1.31 for predicting no change", "least_change_taken_as_resolved": "0.65 eV"}, "hole barrier": {"bar": "missed, with an error in a change of substrate of 0.80 eV, against a bar of 0.40 and 1.71 for predicting no change", "least_change_taken_as_resolved": "0.8 eV"}}, "failed": {"a barrier's change between two metals on one substrate": "an error of 0.44 eV, against a bar of 0.40 and 0.38 for predicting no change", "work of separation": "an error in a change of 1.04 J/m², against a bar of 0.45 and 0.54 for predicting no change"}}, "known_limit": "Against measurements of liquid metals on crystals with a gap, this method's works of separation did worse than predicting no change. They are those of ideal, clean faces, and can be many times the measured ones, above all on diamond, SiC and nitrides. Where our DFT code holds a lanthanide's 4f shell in the core, it uses pslibrary's PAW files with an added f projector. That projector was set by agreement with VASP, so a repeat in VASP isn't wholly independent.", "warnings": ["The 4f electrons of Lu are held in the core, as for a trivalent atom, by pslibrary's PAW files with an added f projector that was set by agreement with VASP.", "Nothing tests how far the two crystals would react in time, or whether this interface could be grown. Other faces, endings or oxygen contents can give very different values."], "substrate": {"formula": "Lu2Si2O7", "space_group": "C2/m", "lattice_lengths_A": [6.701, 8.735, 4.699], "face": "(110)", "cells_in_the_ending": 1, "outer_planes_before_relaxing": "O₂, Lu at 0.4 Å, Si at 0.9 Å, O at 1.6 Å", "on_the_relaxed_bare_face": "each element's outermost atom lies at a depth of 0.0 Å for O, 0.6 Å for Lu and 0.9 Å for Si", "hse06_gap_eV": 6.72, "r2scan_rvv10_gap_without_spin_orbit_coupling_eV": 5.47, "spin_orbit_coupling_included": true, "bare_ionisation_energy_eV": 8.27, "bare_electron_affinity_eV": 1.54}, "film": {"formula": "LaRu2", "space_group": "Fd-3m", "lattice_lengths_A": [7.657, 7.657, 7.657], "face": "(111)", "cells_in_the_ending": 1, "outer_planes_before_relaxing": "Ru, La at 0.6 Å, Ru₃ at 2.2 Å", "on_the_relaxed_bare_face": "each element's outermost atom lies at a depth of 0.0 Å for La and 0.0 Å for Ru", "note": "The lattice lengths are the unstrained crystal's, and the bare levels the strained film's.", "bare_work_function_eV": 2.84}, "fit": "3 cells of LaRu₂(111) on 3 of Lu₂Si₂O₇(110), with [10-1] along [1-10], in 77.0 Å² and 186 atoms; the film is strained by +4.1% and −3.0% in the plane and −0.2% along its normal", "values": {"electron_barrier_eV": 1.59, "hole_barrier_eV": 5.14, "work_of_separation_J_per_m2": 1.21, "shortest_distance_across_A": 2.2, "interface_dipole_eV": -0.29}, "standard_errors": {}, "definitions": {"electron_barrier_eV": "The substrate's conduction edge less the Fermi level.", "hole_barrier_eV": "The Fermi level less the substrate's valence edge.", "work_of_separation_J_per_m2": "The energy to part the interface into two relaxed slabs, with the film still strained.", "shortest_distance_across_A": "The shortest distance between an atom of the substrate and one of the film.", "interface_dipole_eV": "How far joining raises the film's levels against the substrate's, from where a common vacuum level puts them."}, "search": ["the learned potential PET-MAD, with D3's dispersion, relaxed 32 placings of 2 pairs of endings, and has a work of separation of 1.37 J/m² for this one", "Lu₂Si₂O₇ ends, before relaxing and in one cell of its face, in O₂, Lu at 0.4 Å, Si at 0.9 Å, O at 1.6 Å", "LaRu₂ ends, before relaxing and in one cell of its face, in Ru, La at 0.6 Å, Ru₃ at 2.2 Å"], "other_endings": ["in the same DFT with LaRu₂ ending in La, Ru₃ at 1.7 Å, which ranks 0.15 J/m² behind: electron barrier 1.74 eV, hole barrier 4.98 eV, dipole −1.16 eV and work of separation 1.09 J/m², with a bare work function of 2.13 eV for LaRu₂ and La–O nearest across (its joined cell's furthest atom, of La, moved 1.36 Å; less sure, for a rearranged joined cell and an unsettled relaxation)"], "bonding": "shortest distance across 2.20 Å (Ru–O, the film's atom first); contacts within 1.17 times their covalent radii and 0.7 Å of both atoms' shortest: Ru–O 1.3 per nm² at 2.20 Å, La–O 5.2 per nm² at 2.46–2.73 Å, Ru–Lu 2.6 per nm² at 3.05–3.12 Å", "structure": {"cell_A": [[-0.704, 5.46, 0.0], [-14.098, 0.0, 0.0], [0.0, 0.0, 48.0]], "symbols": "O O Lu Si O O O Si Lu O O O O Lu Si O O O Si Lu O O O O Lu Si O O O Si Lu O O O O Lu Si O O O Si Lu O O O O Lu Si O O O Si Lu O O O O Lu Si O O O Si Lu O O O O Lu Si O O O Si Lu O O O O Lu Si O O O Si Lu O O O O Lu Si O O O Si Lu O O O O Lu Si O O O Si Lu O O O O Lu Si O O O Si Lu O O O O Lu Si O O O Si Lu O O La Ru Ru Ru La Ru La Ru Ru Ru La Ru La Ru Ru Ru La Ru La Ru Ru Ru La Ru La Ru Ru Ru La Ru La Ru Ru Ru La Ru La Ru Ru Ru La Ru La Ru Ru Ru La Ru La Ru Ru Ru La Ru", "substrate_atoms": 132, "positions_from_the_learned_potential_A": [[-6.64, 0.37, 7.07], [-9.79, 2.68, 6.81], [-8.3, 4.0, 7.47], [-5.93, 1.65, 7.72], [-7.05, 2.63, 8.49], [-4.98, 1.12, 8.98], [-8.99, 4.35, 9.42], [-9.16, 0.08, 10.11], [-7.54, 2.99, 10.58], [-6.41, 4.87, 10.9], [-8.25, 1.0, 11.1], [-6.12, 2.26, 12.19], [-8.68, 3.92, 12.21], [-6.81, 0.26, 12.62], [-5.19, 3.27, 13.07], [-6.12, 4.41, 13.79], [-9.16, 2.4, 14.23], [-7.51, 0.4, 14.67], [-8.43, 1.53, 15.4], [-6.81, 4.55, 15.84], [-4.94, 0.88, 16.26], [-7.51, 2.54, 16.28], [-5.41, 3.79, 17.43], [-7.98, 5.45, 17.45], [-6.11, 1.78, 17.86], [-9.19, 4.8, 18.31], [-9.41, 0.48, 19.03], [-8.46, 3.93, 19.47], [-6.8, 1.93, 19.91], [-7.73, 3.06, 20.64], [-5.4, 0.62, 21.08], [-8.94, 2.41, 21.5], [-6.8, 4.07, 21.52], [-9.39, 5.34, 22.61], [-6.51, 1.47, 22.85], [-5.35, 3.34, 23.11], [-7.76, 0.78, 23.6], [-8.62, 1.93, 24.39], [-7.94, 5.1, 24.66], [-5.74, 3.87, 25.23], [-6.96, 4.73, 25.9], [-9.27, 2.41, 26.36], [-7.67, 3.72, 26.97], [-5.83, 0.66, 26.62], [-1.94, 0.37, 7.07], [-5.09, 2.68, 6.81], [-3.6, 4.0, 7.47], [-1.24, 1.65, 7.72], [-2.35, 2.63, 8.49], [-0.28, 1.12, 8.98], [-4.29, 4.35, 9.42], [-4.46, 0.08, 10.11], [-2.84, 2.99, 10.58], [-1.71, 4.87, 10.9], [-3.55, 1.0, 11.1], [-1.42, 2.26, 12.19], [-3.98, 3.92, 12.21], [-2.11, 0.26, 12.62], [-0.49, 3.27, 13.07], [-1.42, 4.41, 13.79], [-4.46, 2.4, 14.23], [-2.81, 0.4, 14.67], [-3.73, 1.53, 15.4], [-2.11, 4.55, 15.84], [-0.24, 0.88, 16.26], [-2.81, 2.54, 16.28], [-0.71, 3.79, 17.43], [-3.28, 5.45, 17.45], [-1.41, 1.78, 17.86], [-4.49, 4.8, 18.31], [-4.71, 0.48, 19.03], [-3.76, 3.93, 19.47], [-2.1, 1.93, 19.91], [-3.03, 3.06, 20.64], [-0.7, 0.62, 21.08], [-4.24, 2.41, 21.5], [-2.1, 4.07, 21.52], [-4.7, 5.36, 22.61], [-1.85, 1.52, 22.8], [-0.64, 3.33, 23.1], [-3.09, 0.84, 23.58], [-3.96, 1.95, 24.4], [-3.17, 5.18, 24.59], [-1.1, 3.69, 25.21], [-2.24, 4.67, 25.79], [-4.7, 2.46, 26.43], [-3.09, 3.75, 26.82], [-0.96, 0.42, 26.68], [-11.34, 0.37, 7.07], [-0.39, 2.68, 6.81], [-13.0, 4.0, 7.47], [-10.63, 1.65, 7.72], [-11.75, 2.63, 8.49], [-9.68, 1.12, 8.98], [-13.69, 4.35, 9.42], [-13.86, 0.08, 10.11], [-12.24, 2.99, 10.58], [-11.11, 4.87, 10.9], [-12.95, 1.0, 11.1], [-10.82, 2.26, 12.19], [-13.38, 3.92, 12.21], [-11.51, 0.26, 12.62], [-9.89, 3.27, 13.07], [-10.82, 4.41, 13.79], [-13.86, 2.4, 14.23], [-12.21, 0.4, 14.67], [-13.13, 1.53, 15.4], [-11.51, 4.55, 15.84], [-9.64, 0.88, 16.26], [-12.21, 2.54, 16.28], [-10.11, 3.79, 17.43], [-12.68, 5.45, 17.45], [-10.81, 1.78, 17.86], [-13.88, 4.8, 18.31], [-14.11, 0.48, 19.03], [-13.16, 3.93, 19.47], [-11.5, 1.93, 19.91], [-12.43, 3.06, 20.64], [-10.1, 0.62, 21.08], [-13.64, 2.41, 21.5], [-11.5, 4.07, 21.52], [-14.09, 5.35, 22.63], [-11.22, 1.48, 22.85], [-10.06, 3.33, 23.11], [-12.48, 0.8, 23.62], [-13.35, 1.92, 24.41], [-12.61, 5.15, 24.68], [-10.46, 3.77, 25.25], [-11.66, 4.68, 25.89], [-14.12, 2.32, 26.43], [-12.45, 3.64, 26.85], [-10.36, 0.54, 26.64], [-8.78, 3.4, 41.19], [-10.83, 1.57, 39.68], [-11.2, 4.35, 39.73], [-8.38, 0.69, 39.69], [-8.74, 3.41, 37.95], [-11.8, 2.82, 37.56], [-9.92, 0.4, 36.88], [-12.69, 4.01, 35.27], [-12.33, 1.34, 35.28], [-10.25, 3.12, 35.24], [-9.81, 0.47, 33.58], [-8.61, 3.52, 33.18], [-11.61, 2.98, 32.52], [-9.6, 4.81, 30.8], [-9.24, 2.11, 30.74], [-11.34, 0.38, 30.82], [-11.78, 3.22, 29.15], [-9.91, 0.67, 28.75], [-13.71, 5.22, 41.19], [-1.67, 3.39, 39.68], [-1.33, 0.71, 39.73], [-13.32, 2.51, 39.69], [-13.68, 5.23, 37.95], [-2.63, 4.64, 37.56], [-0.75, 2.22, 36.88], [-2.82, 0.37, 35.27], [-3.17, 3.16, 35.28], [-1.09, 4.94, 35.24], [-0.68, 2.22, 33.56], [-13.6, 5.34, 33.26], [-2.63, 4.62, 32.42], [-13.67, 1.08, 30.89], [-14.09, 4.12, 30.97], [-2.62, 1.83, 30.83], [-2.58, 4.88, 28.92], [-0.78, 2.5, 29.47], [-3.84, 1.58, 41.19], [-6.6, 5.21, 39.68], [-6.27, 2.53, 39.73], [-4.15, 4.33, 39.69], [-3.81, 1.59, 37.95], [-6.86, 1.0, 37.56], [-5.69, 4.04, 36.88], [-7.76, 2.19, 35.27], [-8.1, 4.98, 35.28], [-5.32, 1.3, 35.24], [-5.64, 4.04, 33.5], [-3.76, 1.62, 33.17], [-6.77, 1.07, 32.4], [-4.79, 2.77, 30.6], [-4.39, 0.07, 30.67], [-7.42, 3.73, 30.78], [-6.95, 0.96, 28.92], [-5.94, 3.93, 28.86]], "relaxed_positions_A": [[-6.64, 0.37, 7.07], [-9.79, 2.68, 6.81], [-8.3, 4.0, 7.47], [-5.93, 1.65, 7.72], [-7.05, 2.63, 8.49], [-4.98, 1.12, 8.98], [-8.99, 4.35, 9.42], [-9.16, 0.08, 10.11], [-7.54, 2.99, 10.58], [-6.41, 4.87, 10.9], [-8.25, 1.0, 11.1], [-6.12, 2.26, 12.19], [-8.68, 3.92, 12.21], [-6.81, 0.26, 12.62], [-5.19, 3.27, 13.07], [-6.12, 4.41, 13.79], [-9.16, 2.4, 14.23], [-7.51, 0.4, 14.67], [-8.43, 1.53, 15.4], [-6.81, 4.55, 15.84], [-4.94, 0.88, 16.26], [-7.51, 2.54, 16.28], [-5.41, 3.79, 17.43], [-7.98, 5.45, 17.45], [-6.11, 1.78, 17.86], [-9.19, 4.8, 18.31], [-9.41, 0.48, 19.03], [-8.46, 3.93, 19.47], [-6.8, 1.93, 19.91], [-7.73, 3.06, 20.64], [-5.4, 0.62, 21.08], [-8.94, 2.41, 21.5], [-6.8, 4.07, 21.52], [-9.4, 5.34, 22.56], [-6.53, 1.5, 22.78], [-5.35, 3.33, 23.1], [-7.77, 0.79, 23.55], [-8.65, 1.93, 24.33], [-7.91, 5.12, 24.57], [-5.8, 3.76, 25.19], [-6.98, 4.68, 25.85], [-9.32, 2.39, 26.31], [-7.81, 3.75, 26.87], [-5.77, 0.58, 26.58], [-1.94, 0.37, 7.07], [-5.09, 2.68, 6.81], [-3.6, 4.0, 7.47], [-1.24, 1.65, 7.72], [-2.35, 2.63, 8.49], [-0.28, 1.12, 8.98], [-4.29, 4.35, 9.42], [-4.46, 0.08, 10.11], [-2.84, 2.99, 10.58], [-1.71, 4.87, 10.9], [-3.55, 1.0, 11.1], [-1.42, 2.26, 12.19], [-3.98, 3.92, 12.21], [-2.11, 0.26, 12.62], [-0.49, 3.27, 13.07], [-1.42, 4.41, 13.79], [-4.46, 2.4, 14.23], [-2.81, 0.4, 14.67], [-3.73, 1.53, 15.4], [-2.11, 4.55, 15.84], [-0.24, 0.88, 16.26], [-2.81, 2.54, 16.28], [-0.71, 3.79, 17.43], [-3.28, 5.45, 17.45], [-1.41, 1.78, 17.86], [-4.49, 4.8, 18.31], [-4.71, 0.48, 19.03], [-3.76, 3.93, 19.47], [-2.1, 1.93, 19.91], [-3.03, 3.06, 20.64], [-0.7, 0.62, 21.08], [-4.24, 2.41, 21.5], [-2.1, 4.07, 21.52], [-4.72, 5.35, 22.57], [-1.84, 1.52, 22.75], [-0.65, 3.32, 23.09], [-3.09, 0.83, 23.53], [-3.97, 1.95, 24.34], [-3.18, 5.16, 24.52], [-1.13, 3.65, 25.17], [-2.27, 4.66, 25.76], [-4.68, 2.41, 26.37], [-3.16, 3.78, 26.78], [-0.96, 0.44, 26.59], [-11.34, 0.37, 7.07], [-0.39, 2.68, 6.81], [-13.0, 4.0, 7.47], [-10.63, 1.65, 7.72], [-11.75, 2.63, 8.49], [-9.68, 1.12, 8.98], [-13.69, 4.35, 9.42], [-13.86, 0.08, 10.11], [-12.24, 2.99, 10.58], [-11.11, 4.87, 10.9], [-12.95, 1.0, 11.1], [-10.82, 2.26, 12.19], [-13.38, 3.92, 12.21], [-11.51, 0.26, 12.62], [-9.89, 3.27, 13.07], [-10.82, 4.41, 13.79], [-13.86, 2.4, 14.23], [-12.21, 0.4, 14.67], [-13.13, 1.53, 15.4], [-11.51, 4.55, 15.84], [-9.64, 0.88, 16.26], [-12.21, 2.54, 16.28], [-10.11, 3.79, 17.43], [-12.68, 5.45, 17.45], [-10.81, 1.78, 17.86], [-13.88, 4.8, 18.31], [-14.11, 0.48, 19.03], [-13.16, 3.93, 19.47], [-11.5, 1.93, 19.91], [-12.43, 3.06, 20.64], [-10.1, 0.62, 21.08], [-13.64, 2.41, 21.5], [-11.5, 4.07, 21.52], [-14.1, 5.34, 22.58], [-11.22, 1.49, 22.79], [-10.05, 3.33, 23.09], [-12.48, 0.81, 23.56], [-13.37, 1.95, 24.31], [-12.64, 5.16, 24.64], [-10.47, 3.76, 25.16], [-11.66, 4.66, 25.83], [-14.11, 2.31, 26.38], [-12.42, 3.59, 26.78], [-10.35, 0.51, 26.59], [-8.8, 3.35, 41.14], [-10.85, 1.53, 39.62], [-11.22, 4.31, 39.68], [-8.4, 0.65, 39.64], [-8.76, 3.36, 37.9], [-11.81, 2.78, 37.51], [-9.93, 0.35, 36.83], [-12.71, 3.97, 35.22], [-12.35, 1.3, 35.23], [-10.27, 3.08, 35.19], [-9.81, 0.45, 33.53], [-8.56, 3.47, 33.14], [-11.63, 2.98, 32.48], [-9.61, 4.76, 30.71], [-9.25, 2.08, 30.68], [-11.4, 0.4, 30.8], [-11.81, 3.19, 29.13], [-9.93, 0.61, 28.74], [-13.73, 5.17, 41.14], [-1.69, 3.35, 39.62], [-1.35, 0.67, 39.68], [-13.34, 2.47, 39.64], [-13.7, 5.18, 37.9], [-2.65, 4.6, 37.51], [-0.77, 2.17, 36.83], [-2.84, 0.33, 35.22], [-3.19, 3.12, 35.23], [-1.11, 4.9, 35.19], [-0.68, 2.2, 33.56], [-13.57, 5.35, 33.2], [-2.58, 4.6, 32.43], [-13.72, 1.08, 30.81], [-14.12, 4.09, 30.92], [-2.51, 1.76, 30.8], [-2.55, 4.82, 28.93], [-0.76, 2.53, 29.33], [-3.86, 1.53, 41.14], [-6.62, 5.17, 39.62], [-6.29, 2.49, 39.68], [-4.17, 4.29, 39.64], [-3.83, 1.54, 37.9], [-6.88, 0.96, 37.51], [-5.7, 3.99, 36.83], [-7.78, 2.15, 35.22], [-8.12, 4.94, 35.23], [-5.34, 1.26, 35.19], [-5.62, 4.0, 33.49], [-3.73, 1.58, 33.12], [-6.79, 0.99, 32.38], [-4.73, 2.63, 30.64], [-4.38, 0.05, 30.64], [-7.42, 3.65, 30.71], [-6.95, 0.83, 28.87], [-5.78, 3.84, 28.92]], "largest_force_eV_per_A": 0.058}, "run_times": ["structure search with the learned potential PET-MAD and D3 (186 atoms): 409 s on 16 vCPUs (Intel Xeon).", "r²SCAN+rVV10 potentials and edges of a bulk crystal in our DFT code (11 atoms): 4 s on 16 vCPUs (AMD EPYC).", "HSE06 band edges of a bulk crystal in our DFT code (11 atoms): 17 s on 16 vCPUs (AMD EPYC).", "r²SCAN+rVV10 relaxation of a slab in our DFT code, 9 runs (54 to 186 atoms): 629 to 13,141 s each on 16 vCPUs (AMD EPYC, Intel Xeon).", "r²SCAN+rVV10 single point of a slab in our DFT code, 5 runs (54 to 186 atoms): 143 to 4,244 s each on 16 vCPUs (AMD EPYC, Intel Xeon)."]}